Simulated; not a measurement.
{"series": "The ideal strength of rock-salt crystals in shear on (1 1 1) along [1 -1 0]", "what_changes": "the crystal", "about": "These values are gathered from the members' own records, and the series may have further members that aren't given here. A pair of members is compared in the methods that have both. The methods disagree on it if two put it in opposite orders, each by more than any stated margin, and it's otherwise too close to tell if one is within that margin. Signs are counted likewise. A percentage is null where the mean size is within the margin. Agreement between methods doesn't show that they're right.", "quantities": [{"quantity": "the peak stress, in GPa", "methods_and_checks": [{"for": ["rock-salt MgO"], "about": "The ideal strength is the first peak of the true stress against the engineering strain, along a path that keeps the cell's periodicity and the symmetry that the load leaves. It is an upper bound for a crystal with no defects, and real ones usually fail far below it. Each functional followed its own path in VASP 6.6.1 (a patched build), but any value of HSE06's is an estimate from a single point. On the cases calculated so far, the main method missed its check against published measurements, most of them taken from abstracts or at second hand: a crystal's lowest limit in shear differed from the stress at an indenter's first pop-in by 38% (1.9 GPa) at the median of 22 crystals, and was the higher in 12, and the order was right in 83% of the pairs whose measurements differ by over 30%."}, {"for": ["rock-salt TiN", "rock-salt ZrN", "rock-salt NbN"], "about": "The ideal strength is the first peak of the true stress against the engineering strain, along a path that keeps the cell's periodicity and the symmetry that the load leaves. It is an upper bound for a crystal with no defects, and real ones usually fail far below it. Each functional followed its own path in VASP 6.6.1 (a patched build). On the cases calculated so far, the main method missed its check against published measurements, most of them taken from abstracts or at second hand: a crystal's lowest limit in shear differed from the stress at an indenter's first pop-in by 38% (1.9 GPa) at the median of 22 crystals, and was the higher in 12, and the order was right in 83% of the pairs whose measurements differ by over 30%."}], "members": [{"member": "rock-salt MgO", "note": "In r²SCAN the path becomes unstable at about 16.0% strain and 16.1 GPa, which is 84% of its highest stress, by a soft phonon at Γ. Beyond that the crystal would leave this path. It may fail there, or turn into a less symmetric form that carries more, which wasn't followed.", "r2SCAN": 19.2, "PBEsol": 17.9, "RPBE": 13.8, "HSE06": 18.5}, {"member": "rock-salt TiN", "note": "In r²SCAN the path becomes unstable at about 17.7% strain and 31.0 GPa, which is 89% of its highest stress, by a soft phonon at q = (0.5, 0.5, 0). Beyond that the crystal would leave this path. It may fail there, or turn into a less symmetric form that carries more, which wasn't followed.", "r2SCAN": 34.6, "PBEsol": 36.1, "RPBE": 29.1}, {"member": "rock-salt ZrN", "r2SCAN": 29.2, "PBEsol": 31.0, "RPBE": 25.2}, {"member": "rock-salt NbN", "note": "In r²SCAN this structure is unstable, or nearly so, even with no load: its lowest phonon is 10.63i THz at q = (1, 0, 0), and its stiffness's least eigenvalue 65 GPa. So the values are those of a crystal that may distort only as far as its cell and symmetry allow.", "r2SCAN": 12.1, "PBEsol": 14.3, "RPBE": 12.1}], "agreement": {"margin": 0.2, "all methods": {"on_each_member's_sign": {"agree": 4, "disagree": 0}, "on_each_pair's_order": {"agree": 6, "disagree": 0}}, "PBEsol against r2SCAN": {"on_each_member's_sign": {"agree": 4, "disagree": 0}, "on_each_pair's_order": {"agree": 6, "disagree": 0}, "mean_difference": 1.05, "mean_absolute_difference_as_percent_of_the_mean_size": 7.2, "mean_absolute_difference_in_changes_between_members_as_percent_of_their_mean_size": 13.9}, "RPBE against r2SCAN": {"on_each_member's_sign": {"agree": 4, "disagree": 0}, "on_each_pair's_order": {"agree": 6, "disagree": 0}, "mean_difference": -3.72, "mean_absolute_difference_as_percent_of_the_mean_size": 15.7, "mean_absolute_difference_in_changes_between_members_as_percent_of_their_mean_size": 23.1}}}, {"quantity": "the strain at the peak, in per cent", "methods_and_checks": [{"for": ["rock-salt MgO"], "about": "The ideal strength is the first peak of the true stress against the engineering strain, along a path that keeps the cell's periodicity and the symmetry that the load leaves. It is an upper bound for a crystal with no defects, and real ones usually fail far below it. Each functional followed its own path in VASP 6.6.1 (a patched build), but any value of HSE06's is an estimate from a single point. On the cases calculated so far, the main method missed its check against published measurements, most of them taken from abstracts or at second hand: a crystal's lowest limit in shear differed from the stress at an indenter's first pop-in by 38% (1.9 GPa) at the median of 22 crystals, and was the higher in 12, and the order was right in 83% of the pairs whose measurements differ by over 30%."}, {"for": ["rock-salt TiN", "rock-salt ZrN", "rock-salt NbN"], "about": "The ideal strength is the first peak of the true stress against the engineering strain, along a path that keeps the cell's periodicity and the symmetry that the load leaves. It is an upper bound for a crystal with no defects, and real ones usually fail far below it. Each functional followed its own path in VASP 6.6.1 (a patched build). On the cases calculated so far, the main method missed its check against published measurements, most of them taken from abstracts or at second hand: a crystal's lowest limit in shear differed from the stress at an indenter's first pop-in by 38% (1.9 GPa) at the median of 22 crystals, and was the higher in 12, and the order was right in 83% of the pairs whose measurements differ by over 30%."}], "members": [{"member": "rock-salt MgO", "note": "In r²SCAN the path becomes unstable at about 16.0% strain and 16.1 GPa, which is 84% of its highest stress, by a soft phonon at Γ. Beyond that the crystal would leave this path. It may fail there, or turn into a less symmetric form that carries more, which wasn't followed.", "r2SCAN": 26.2, "PBEsol": 28.0, "RPBE": 24.5}, {"member": "rock-salt TiN", "note": "In r²SCAN the path becomes unstable at about 17.7% strain and 31.0 GPa, which is 89% of its highest stress, by a soft phonon at q = (0.5, 0.5, 0). Beyond that the crystal would leave this path. It may fail there, or turn into a less symmetric form that carries more, which wasn't followed.", "r2SCAN": 24.5, "PBEsol": 24.5, "RPBE": 24.5}, {"member": "rock-salt ZrN", "r2SCAN": 24.5, "PBEsol": 24.5, "RPBE": 24.5}, {"member": "rock-salt NbN", "note": "In r²SCAN this structure is unstable, or nearly so, even with no load: its lowest phonon is 10.63i THz at q = (1, 0, 0), and its stiffness's least eigenvalue 65 GPa. So the values are those of a crystal that may distort only as far as its cell and symmetry allow.", "r2SCAN": 9.6, "PBEsol": 10.5, "RPBE": 10.5}], "agreement": {"margin": 2.0, "all methods": {"on_each_member's_sign": {"agree": 4, "disagree": 0}, "on_each_pair's_order": {"agree": 3, "disagree": 0, "too_close_to_tell": 3}}, "PBEsol against r2SCAN": {"on_each_member's_sign": {"agree": 4, "disagree": 0}, "on_each_pair's_order": {"agree": 3, "disagree": 0, "too_close_to_tell": 3}, "mean_difference": 0.675, "mean_absolute_difference_as_percent_of_the_mean_size": 3.2, "mean_absolute_difference_in_changes_between_members_as_percent_of_their_mean_size": 12.7}, "RPBE against r2SCAN": {"on_each_member's_sign": {"agree": 4, "disagree": 0}, "on_each_pair's_order": {"agree": 3, "disagree": 0, "too_close_to_tell": 3}, "mean_difference": -0.2, "mean_absolute_difference_as_percent_of_the_mean_size": 3.1, "mean_absolute_difference_in_changes_between_members_as_percent_of_their_mean_size": 15.7}}}]}